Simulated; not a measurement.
{"series": "Wet etching by F⁻ with NH₄⁺, with 3 further water molecules: Si–H, with OH or GeH₃ on the centre", "what_changes": "the number of GeH₃ groups on the centre", "about": "These values are gathered from the members' own records, and the series may have further members that aren't given here. A pair of members is compared in the methods that have both. The methods disagree on it if two put it in opposite orders, each by more than any stated margin, and it's otherwise too close to tell if one is within that margin. Signs are counted likewise. A percentage is null where the mean size is within the margin. Agreement between methods doesn't show that they're right.", "quantities": [{"quantity": "the free-energy barrier at 25 °C, in kJ/mol, as the largest rise from the separate reactants, their complex or an intermediate", "methods_and_checks": ["Each cluster is a free molecule, whose name gives the bond that breaks after a dash, or as atoms 1 and 2 of its SMILES, and one step's rate isn't a film's etch rate. The functionals' values are def2-TZVPD single points by PySCF 2.15.1, in SMD water unless another continuum is named, on B3LYP-D4's structures, which a learned potential proposed, and with B3LYP-D4's vibrations. Any CCSD(T) is Psi4 1.11's DLPNO, with MP2's correction to the basis limit and ωB97M-V's solvation. The separate reactants are the cluster alone, and the etchant with its waters, each at 1 mol/L but for water, which is pure. Every method's barrier is along the path whose top is the lowest found by ωB97M-V, though it may start from a minimum beside that path, and every method's highest free energy is on that same path, which needn't be the lowest by the other methods. These calculations missed their check against measurements. ωB97M-V's barriers are 13 kJ/mol (17%) off on average for molecules in water, and order 49 of 53 clearly different pairs rightly, but its differences are about as far off as the measured ones are large. Against films' etch rates it's 27 kJ/mol (30%) off for Si, Ge and their compounds, and 44 (54%) too low for metals' oxides. It orders only 24 of 35 clear pairs of films rightly, and wrongly makes nitride faster than silica in dilute HF, and Ge slower than Si in H₂O₂.", "The etchant's parts start together, and the cost of bringing them together from a dilute bath is left out."], "members": [{"member": "Si(OH)₃–H", "note": "Associative. Its zero leaves out the coming together of F⁻ and NH₄⁺ from a dilute bath, whose free energy is −6 kJ/mol by ωB97M-V at 1 mol/L, from three waters round each.", "ωB97M-V": 88.1, "PBE0-D3(BJ)": 79.2, "r²SCAN-D4": 66.0, "LC-ωPBE-D3(BJ)": 96.0, "CCSD(T)": 93.3, "ωB97M-V in C-PCM": 78.6}, {"member": "Si(GeH₃)₃–H", "note": "Associative. Its zero leaves out the coming together of F⁻ and NH₄⁺ from a dilute bath, whose free energy is −6 kJ/mol by ωB97M-V at 1 mol/L, from three waters round each.", "ωB97M-V": 117.2, "PBE0-D3(BJ)": 111.0, "r²SCAN-D4": 103.2, "LC-ωPBE-D3(BJ)": 123.3, "ωB97M-V in C-PCM": 113.2}], "agreement": {"margin": 4.0, "all methods": {"on_each_member's_sign": {"agree": 2, "disagree": 0}, "on_each_pair's_order": {"agree": 1, "disagree": 0}}, "PBE0-D3(BJ) against ωB97M-V": {"on_each_member's_sign": {"agree": 2, "disagree": 0}, "on_each_pair's_order": {"agree": 1, "disagree": 0}, "mean_difference": -7.55, "mean_absolute_difference_as_percent_of_the_mean_size": 7.4, "mean_absolute_difference_in_changes_between_members_as_percent_of_their_mean_size": 9.3}, "r²SCAN-D4 against ωB97M-V": {"on_each_member's_sign": {"agree": 2, "disagree": 0}, "on_each_pair's_order": {"agree": 1, "disagree": 0}, "mean_difference": -18.0, "mean_absolute_difference_as_percent_of_the_mean_size": 17.6, "mean_absolute_difference_in_changes_between_members_as_percent_of_their_mean_size": 27.8}, "LC-ωPBE-D3(BJ) against ωB97M-V": {"on_each_member's_sign": {"agree": 2, "disagree": 0}, "on_each_pair's_order": {"agree": 1, "disagree": 0}, "mean_difference": 7.0, "mean_absolute_difference_as_percent_of_the_mean_size": 6.8, "mean_absolute_difference_in_changes_between_members_as_percent_of_their_mean_size": 6.2}, "ωB97M-V in C-PCM against ωB97M-V": {"on_each_member's_sign": {"agree": 2, "disagree": 0}, "on_each_pair's_order": {"agree": 1, "disagree": 0}, "mean_difference": -6.75, "mean_absolute_difference_as_percent_of_the_mean_size": 6.6, "mean_absolute_difference_in_changes_between_members_as_percent_of_their_mean_size": 18.9}}}, {"quantity": "the path's highest free energy above the separate reactants at 25 °C, in kJ/mol", "methods_and_checks": ["Each cluster is a free molecule, whose name gives the bond that breaks after a dash, or as atoms 1 and 2 of its SMILES, and one step's rate isn't a film's etch rate. The functionals' values are def2-TZVPD single points by PySCF 2.15.1, in SMD water unless another continuum is named, on B3LYP-D4's structures, which a learned potential proposed, and with B3LYP-D4's vibrations. Any CCSD(T) is Psi4 1.11's DLPNO, with MP2's correction to the basis limit and ωB97M-V's solvation. The separate reactants are the cluster alone, and the etchant with its waters, each at 1 mol/L but for water, which is pure. Every method's barrier is along the path whose top is the lowest found by ωB97M-V, though it may start from a minimum beside that path, and every method's highest free energy is on that same path, which needn't be the lowest by the other methods. These calculations missed their check against measurements. ωB97M-V's barriers are 13 kJ/mol (17%) off on average for molecules in water, and order 49 of 53 clearly different pairs rightly, but its differences are about as far off as the measured ones are large. Against films' etch rates it's 27 kJ/mol (30%) off for Si, Ge and their compounds, and 44 (54%) too low for metals' oxides. It orders only 24 of 35 clear pairs of films rightly, and wrongly makes nitride faster than silica in dilute HF, and Ge slower than Si in H₂O₂.", "The etchant's parts start together, and the cost of bringing them together from a dilute bath is left out."], "members": [{"member": "Si(OH)₃–H", "ωB97M-V": 88.1, "PBE0-D3(BJ)": 79.2, "r²SCAN-D4": 66.0, "LC-ωPBE-D3(BJ)": 96.0, "CCSD(T)": 93.3, "ωB97M-V in C-PCM": 78.6}, {"member": "Si(GeH₃)₃–H", "ωB97M-V": 117.2, "PBE0-D3(BJ)": 111.0, "r²SCAN-D4": 103.2, "LC-ωPBE-D3(BJ)": 123.3, "ωB97M-V in C-PCM": 113.2}], "agreement": {"margin": 4.0, "all methods": {"on_each_member's_sign": {"agree": 2, "disagree": 0}, "on_each_pair's_order": {"agree": 1, "disagree": 0}}, "PBE0-D3(BJ) against ωB97M-V": {"on_each_member's_sign": {"agree": 2, "disagree": 0}, "on_each_pair's_order": {"agree": 1, "disagree": 0}, "mean_difference": -7.55, "mean_absolute_difference_as_percent_of_the_mean_size": 7.4, "mean_absolute_difference_in_changes_between_members_as_percent_of_their_mean_size": 9.3}, "r²SCAN-D4 against ωB97M-V": {"on_each_member's_sign": {"agree": 2, "disagree": 0}, "on_each_pair's_order": {"agree": 1, "disagree": 0}, "mean_difference": -18.0, "mean_absolute_difference_as_percent_of_the_mean_size": 17.6, "mean_absolute_difference_in_changes_between_members_as_percent_of_their_mean_size": 27.8}, "LC-ωPBE-D3(BJ) against ωB97M-V": {"on_each_member's_sign": {"agree": 2, "disagree": 0}, "on_each_pair's_order": {"agree": 1, "disagree": 0}, "mean_difference": 7.0, "mean_absolute_difference_as_percent_of_the_mean_size": 6.8, "mean_absolute_difference_in_changes_between_members_as_percent_of_their_mean_size": 6.2}, "ωB97M-V in C-PCM against ωB97M-V": {"on_each_member's_sign": {"agree": 2, "disagree": 0}, "on_each_pair's_order": {"agree": 1, "disagree": 0}, "mean_difference": -6.75, "mean_absolute_difference_as_percent_of_the_mean_size": 6.6, "mean_absolute_difference_in_changes_between_members_as_percent_of_their_mean_size": 18.9}}}]}